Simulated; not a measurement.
{"property": "segregation of a dopant, solute or vacancy to a planar fault", "host": "Ru", "host_structure": "hcp", "fault": "coherent twin boundary on (1 0 -1 1)", "guest": "Cu on a site of Ru", "series": ["Guests on sites of Ru at the coherent twin boundary on (1 0 -1 1) in hcp Ru"], "definition": "A segregation energy is that of the cell with the guest at a site, less that with it at the reference, 8.4 Å from the fault's middle. A negative one means that the fault binds the guest. The crystal is mirrored across the boundary.", "method": "r²SCAN, with plane waves and PAW, in a fixed periodic cell of 252 sites, in which the faults lie 19 Å apart and the guest 9.7 Å from its images. The learned potential PET-MAD, which knows no charge, relaxed 15 starts, with the guest or its neighbours pushed off each site. r²SCAN relaxed every atom, from each ideal site, keeping each start's symmetry. The plane waves faded out smoothly about a cutoff of 450 eV, with Gaussian smearing of 0.2 eV, and energies are taken to zero width. It was relaxed on 4×3×1 k-points, and its energy is on 7×6×1 (generalised). The DFT code's search for lower electronic states ran on each final structure, on the coarser mesh, and included magnetic ones. PBEsol and RPBE repeated the main sites as single points on r²SCAN's structures, at 360 and 360 eV. The structures were scaled by 0.996 for PBEsol and 1.011 for RPBE, which brings the pure host to that functional's own volume. There is no spin–orbit coupling, and no vibration or temperature. Neighbours are listed out to 3.22 Å, or to 1.22 times the nearest one's distance if that is more.", "known_errors": "These segregation energies haven't been checked against measurements. Wider or longer cells, or denser k-meshes, moved the energies of ten substitutional solutes in nonmagnetic elemental metals by 0.005 eV (5%) on average, and at most by 0.02. Larger cells weren't tried in compounds. A search with three times the starts and no symmetry changed one of 13 cases drawn at random, none of them an interstitial, by over 0.01 eV. That was Ni in TiN, by 0.06, which can leave its site in several directions. A metal's expansion is an estimate, corrected by the finer mesh's stress and a guessed stiffness, and can differ by 0.05 Å from its relaxed structure's.", "segregation_energy_on_the_tighter_site_in_the_fault's_middle_plane_eV": {"r2SCAN": -0.404, "PBEsol": -0.427, "RPBE": -0.353}, "agreement": "The methods agree on the sign. They span 0.074, or 19% of their mean size.", "sites": [{"height_ang": 0.0, "segregation_energy_eV": {"r2SCAN": -0.404, "PBEsol": -0.427, "RPBE": -0.353}, "r2SCAN": {"without_the_guest": {"neighbours_ang": "2 Ru at 2.526, 4 Ru at 2.610, 2 Ru at 2.617, 1 Ru at 2.623, 2 Ru at 2.704", "bader_charge_e": 0.0}, "neighbours_ang": "2 Ru at 2.536, 5 Ru at 2.609, 2 Ru at 2.646, 2 Ru at 2.682", "move_off_the_site_ang": 0.04, "bader_charge_e": 0.03, "segregation_on_the_coarser_mesh_eV": -0.416}}, {"height_ang": 0.0, "segregation_energy_eV": {"r2SCAN": 0.069, "PBEsol": 0.078, "RPBE": 0.041}, "r2SCAN": {"without_the_guest": {"neighbours_ang": "2 Ru at 2.617, 1 Ru at 2.623, 2 Ru at 2.704, 4 Ru at 2.726, 4 Ru at 2.886", "bader_charge_e": 0.0}, "neighbours_ang": "1 Ru at 2.601, 2 Ru at 2.610, 2 Ru at 2.711, 4 Ru at 2.752, 4 Ru at 2.896", "move_off_the_site_ang": 0.0, "bader_charge_e": 0.1, "segregation_on_the_coarser_mesh_eV": 0.051}}, {"height_ang": -1.89, "segregation_energy_eV": {"r2SCAN": -0.102}, "r2SCAN": {"without_the_guest": {"neighbours_ang": "3 Ru at 2.609, 1 Ru at 2.675, 2 Ru at 2.685, 2 Ru at 2.704, 2 Ru at 2.716, 2 Ru at 2.726", "bader_charge_e": -0.01}, "neighbours_ang": "1 Ru at 2.591, 2 Ru at 2.607, 3 Ru at 2.679, 2 Ru at 2.708, 2 Ru at 2.720, 2 Ru at 2.767", "move_off_the_site_ang": 0.04, "bader_charge_e": 0.06, "segregation_on_the_coarser_mesh_eV": -0.113}}, {"height_ang": -8.07, "segregation_energy_eV": {"r2SCAN": -0.006}, "r2SCAN": {"without_the_guest": {"neighbours_ang": "6 Ru at 2.642, 6 Ru at 2.705", "bader_charge_e": 0.0}, "neighbours_ang": "5 Ru at 2.652, 1 Ru at 2.658, 6 Ru at 2.708", "move_off_the_site_ang": 0.0, "bader_charge_e": 0.06, "segregation_on_the_coarser_mesh_eV": -0.008}}, {"height_ang": -8.41, "role": "the reference", "stands_at_eV": 0.0, "r2SCAN": {"without_the_guest": {"neighbours_ang": "6 Ru at 2.643, 4 Ru at 2.702, 2 Ru at 2.705", "bader_charge_e": 0.0}, "neighbours_ang": "4 Ru at 2.652, 2 Ru at 2.657, 4 Ru at 2.704, 2 Ru at 2.709", "move_off_the_site_ang": 0.0, "bader_charge_e": 0.07}}], "relaxation_volume_at_the_reference_from_the_cell's_pressure_r2SCAN_ang3": -1.2, "clean_fault_r2SCAN": {"energy_mJ_per_m2": 589, "expansion_along_the_normal_ang": 0.06, "volume_for_each_site_ang3": 13.55}, "perfect_crystal_r2SCAN": {"space_group": "P6_3/mmc (194)", "unstrained_cell_to_which_the_indices_refer": {"a_ang": 2.704, "b_ang": 2.704, "c_ang": 4.263, "alpha": 90.0, "beta": 90.0, "gamma": 120.0}, "bulk_modulus_at_fixed_shape_and_sites_GPa": 338}, "structures_r2SCAN": {"about": "The atoms are those nearest the guest, in Å from it, with z along the fault's normal.", "cell_ang": [[0.0, -9.727, 0.0], [9.465, 4.864, 0.0], [0.0, 0.0, 37.078]], "at_a_height_of_0.0_ang": ["Cu 0.000 0.000 0.000", "Ru 0.000 -1.153 -2.259", "Ru 0.000 -1.153 2.259", "Ru 1.359 1.159 -1.901", "Ru 1.359 1.159 1.901", "Ru -1.359 1.159 -1.901", "Ru -1.359 1.159 1.901", "Ru 0.000 2.611 0.000", "Ru 1.316 -2.296 0.000", "Ru -1.316 -2.296 0.000", "Ru 2.681 -0.043 0.000", "Ru -2.681 -0.043 0.000", "Ru 2.697 -1.129 -2.275", "Ru 2.697 -1.129 2.275", "Ru -2.697 -1.129 -2.275", "Ru -2.697 -1.129 2.275", "Ru -2.707 2.581 0.000", "Ru 2.707 2.581 0.000", "Ru 0.000 -3.700 -1.872", "Ru 0.000 -3.700 1.872", "Ru 1.349 -0.007 -4.291", "Ru 1.349 -0.007 4.291", "Ru -1.349 -0.007 -4.291", "Ru -1.349 -0.007 4.291", "Ru 0.000 2.247 -3.970", "Ru 0.000 2.247 3.970", "Ru -1.350 3.737 -2.273", "Ru -1.350 3.737 2.273", "Ru 1.350 3.737 -2.273", "Ru 1.350 3.737 2.273"], "at_the_reference": ["Cu 0.000 0.000 0.000", "Ru -1.342 -1.510 -1.717", "Ru 1.342 -1.510 -1.717", "Ru 1.342 2.261 0.355", "Ru -1.342 2.261 0.355", "Ru 0.000 1.143 2.397", "Ru 0.000 -2.638 0.320", "Ru -1.352 -1.121 2.053", "Ru 1.352 -1.121 2.053", "Ru 2.706 0.001 0.001", "Ru -2.706 0.001 0.001", "Ru 1.353 1.127 -2.058", "Ru -1.353 1.127 -2.058", "Ru 0.000 -0.369 -3.756", "Ru 2.702 1.117 2.391", "Ru -2.702 1.117 2.391", "Ru 0.000 3.367 -1.714", "Ru -2.705 -2.616 0.345", "Ru 2.705 -2.616 0.345", "Ru 0.000 -3.733 -2.050", "Ru 0.000 3.738 2.047", "Ru 1.350 -0.007 4.438", "Ru -1.350 -0.007 4.438", "Ru -1.351 -3.744 2.394", "Ru 1.351 -3.744 2.394", "Ru -2.706 -0.367 -3.760", "Ru 2.706 -0.367 -3.760", "Ru -4.057 -1.489 -1.715", "Ru 4.057 -1.489 -1.715", "Ru 4.057 2.247 0.340"]}, "run_times": ["r²SCAN relaxation of the perfect crystal, in the DFT code (2 atoms): 19 s on 8 vCPUs (AMD EPYC).", "a search of a boundary's structures on the learned potential PET-MAD (36 atoms): 39 s on 16 vCPUs (Intel Xeon).", "r²SCAN relaxation of a fault, with single points of it and of the perfect crystal, in the DFT code (36 atoms): 875 s on 16 vCPUs (AMD EPYC).", "a search of a guest's sites and forms on the learned potential PET-MAD (252 atoms): 108 s on 16 vCPUs (AMD EPYC).", "r²SCAN runs of the wide cell without a guest, in the DFT code, 2 runs (252 atoms): 1,256 to 3,319 s each on 16 vCPUs (AMD EPYC 9755, Intel Xeon).", "r²SCAN relaxation and single point of a guest at one site, in the DFT code, 5 runs (252 atoms): 2,526 to 7,043 s each on 32 vCPUs (AMD EPYC, AMD EPYC 9755, Intel Xeon).", "PBEsol search for the perfect crystal's volume, in the DFT code (2 atoms): 7 s on 8 vCPUs (AMD EPYC).", "PBEsol single points on r²SCAN's structures, in the DFT code, 3 runs (252 atoms): 48 to 53 s each on one H100.", "RPBE search for the perfect crystal's volume, in the DFT code (2 atoms): 9 s on 8 vCPUs (AMD EPYC).", "RPBE single points on r²SCAN's structures, in the DFT code, 3 runs (252 atoms): 48 to 53 s each on one H100."]}